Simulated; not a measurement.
{"property": "nucleation of a metal on a surface: a small cluster, flat against heaped", "metal": "Mo", "atoms": 5, "substrate": "Cu(100)", "series": ["Mo clusters on Cu(100), by the number of atoms", "Clusters of 5 atoms on Cu(100), by the metal", "Clusters of 5 Mo atoms, by the substrate"], "slab": "The slab was cut from the bulk crystal, and its lowest 32 atoms are held. Its cell has 80 atoms.", "method": "Plane-wave PAW DFT, with a dipole correction, a 3×3 k-mesh and 0.15 eV of Gaussian smearing, from which the energies are extrapolated to none. r²SCAN+rVV10 (cutoff 450 eV) chose the structures. RPBE (420 eV) and PBEsol (420 eV) relaxed those again wherever they give a value, with no wider search. Each of these has its own lattice constant. In the DFT code each final energy had a search for lower electronic states with collinear spins, which doesn't try every magnetic order. There is no spin–orbit, zero-point or thermal term, and no vibrations were calculated. The free atom is in each method's lowest state, which needn't be the real atom's.", "search": "The learned potentials PET-MAD-S v1.6.0 and PET-OMat-S v1.0.0 (with D3) relaxed 200 random, grown and altered starts, and any that split or came within 4.3 Å of its periodic image was dropped. r²SCAN+rVV10 at 450 eV on a 2×2 k-mesh shifted off Γ began to relax 14 of their low structures, and went on with 8, of which 4 had the full settings. A potential also chose some of the relaxations' steps, but every structure here ends on DFT's own forces (at most 0.06 eV/Å, or 0.08 in the other relaxed methods).", "definitions": "A cluster is heaped if an atom sits on top of others, or stands over 1.2 Å above one and clearly further from the slab, so an upright one counts. Any other is called flat, and can be tilted, puckered or even three-dimensional. Either may be a saddle. One under which a bond of the slab has parted counts apart, as reacted. Reactions, alloying and defects weren't searched for. But for their difference, the energies are of the lower of flat and heaped, and a positive binding is a gain.", "known_errors": "This method missed our own marks against measurements. In r²SCAN+rVV10, dimers' binding on metals had a median error of 47% (0.09 eV; always guessing the measured median gives 34%), too strong in 6 of 14, with the right sign in 10 of 11 changes over 0.1 eV. Lone atoms' binding, nearly all on metals, had a median error of 26% (0.53 eV; always guessing the measured median gives 15%), too strong in 21 of 26, with the right sign in 48 of 62 changes over 0.1 eV. Whether the flat cluster of six is the lower gave the observed wetting in 50 of 59 pairs, and wrongly said 'wets' in 9 and 'does not wet' in 0, while guessing that metals alone are wetted gets 50. No nitride, silica or passivated face was among these. A search of twice the effort from another seed, on 25 random pairs of this sort, ended over 0.1 eV lower for 8 of 129 structures and as much higher for 1 (by at most 1.2 eV, or 11% of that one's binding against free atoms). It found 6 forms that the first hadn't, and missed 3. With a denser mesh (and a metal one layer thicker) or a wider sheet, the binding per atom of 12 clusters of four against free atoms moved by at most 0.09 eV (2%). Heaped less flat moved by at most 0.11 eV (10% of its mean size), but for one case whose new search missed the lowest heap, by 2.0 eV.", "doubts": ["Some of these results are doubtful; see the notes after them."], "energies_eV": {"heaped less flat, for the whole cluster (positive if flat is lower)": {"r²SCAN+rVV10": -0.04, "RPBE": -0.49, "PBEsol": -0.26}, "binding per atom, against lone adatoms": {"r²SCAN+rVV10": 1.48, "RPBE": 1.79, "PBEsol": 2.15}, "binding of the last atom, against a lone adatom": {"r²SCAN+rVV10": 1.17, "RPBE": 1.65, "PBEsol": 1.87}, "energy per atom over the bulk metal": {"r²SCAN+rVV10": 1.84, "RPBE": 1.68, "PBEsol": 1.81}, "binding per atom, against free atoms": {"r²SCAN+rVV10": 4.15, "RPBE": 3.97, "PBEsol": 5.31}, "binding against two clusters, of 3 and 2 atoms": {"r²SCAN+rVV10": 1.54, "RPBE": 1.66, "PBEsol": 1.73}}, "agreement_on_the_sign": {"heaped less flat, for the whole cluster (positive if flat is lower)": "too close to tell, as a value is within 0.05 eV of zero", "binding per atom, against lone adatoms": "all 3 methods agree"}, "reacted_over_the_lowest_intact_in_r²SCAN+rVV10_eV": -0.88, "structures_in_r²SCAN+rVV10": {"surface_cell_ang": [[10.07, 0.0], [0.0, 10.07]], "flat": {"shape": "planar", "raised_atoms": 0, "distances_between_neighbours_ang": [2.25, 2.31, 2.31, 2.39, 2.62, 3.02, 3.17], "each_atom's_nearest_in_the_slab_ang": ["Cu 2.56, Cu 2.72, Cu 2.73", "Cu 2.57, Cu 2.59, Cu 2.62, Cu 2.72", "Cu 2.66, Cu 2.71, Cu 2.72, Cu 2.74", "Cu 2.56, Cu 2.59, Cu 2.66, Cu 2.74", "Cu 2.59, Cu 2.62, Cu 2.66, Cu 2.73"], "heights_over_the_clean_slab's_highest_atom_but_H_ang": [2.06, 1.89, 1.98, 1.94, 1.9], "largest_move_of_a_slab_atom_but_H_ang": 0.12, "bader_charge_e": 0.98, "atoms'_Hirshfeld_moments_muB": [-0.6, 1.4, -0.5, 2.2, 0.9], "moment_of_the_cell_muB": 3.8, "work_function_eV": 3.91, "binding_within_the_cluster_lifted_off_and_frozen_eV": 9.15, "binding_of_that_frozen_cluster_to_the_slab_eV": 11.56, "distance_to_its_periodic_image_ang": 5.2, "atoms_from_its_middle_ang": ["Mo 1.21 -1.75 0.10", "Mo -1.00 -2.14 -0.06", "Mo -0.83 0.47 0.03", "Mo -0.85 2.78 -0.01", "Mo 1.47 0.62 -0.06"], "nearest_slab_atoms_ang": ["Cu 0.24 -0.78 -2.06", "Cu 0.31 1.77 -2.06", "Cu 0.29 -3.35 -1.91", "Cu -2.28 -3.35 -1.95", "Cu -2.31 1.72 -1.88", "Cu 2.82 1.76 -1.99", "Cu -2.32 -0.80 -1.89", "Cu 0.28 4.26 -1.91", "Cu 2.81 -0.79 -1.87", "Cu -2.24 4.24 -1.87", "Cu 2.77 -3.28 -1.87"]}, "heaped": {"shape": "three-dimensional", "raised_atoms": 1, "distances_between_neighbours_ang": [2.42, 2.42, 2.43, 2.43, 2.49, 2.49, 2.49, 2.49], "each_atom's_nearest_in_the_slab_ang": ["Cu 3.58", "Cu 2.60, Cu 2.64, Cu 2.64, Cu 2.65", "Cu 2.60, Cu 2.64, Cu 2.64, Cu 2.65", "Cu 2.60, Cu 2.64, Cu 2.64, Cu 2.65", "Cu 2.60, Cu 2.64, Cu 2.65, Cu 2.65"], "heights_over_the_clean_slab's_highest_atom_but_H_ang": [3.59, 1.92, 1.92, 1.92, 1.92], "largest_move_of_a_slab_atom_but_H_ang": 0.09, "bader_charge_e": 1.08, "atoms'_Hirshfeld_moments_muB": [0.0, 0.0, 0.0, 0.0, 0.0], "moment_of_the_cell_muB": 0.0, "work_function_eV": 3.75, "binding_within_the_cluster_lifted_off_and_frozen_eV": 9.91, "binding_of_that_frozen_cluster_to_the_slab_eV": 10.84, "distance_to_its_periodic_image_ang": 7.6, "atoms_from_its_middle_ang": ["Mo 0.00 0.01 1.33", "Mo -1.24 -1.25 -0.34", "Mo -1.25 1.24 -0.33", "Mo 1.25 -1.25 -0.33", "Mo 1.25 1.25 -0.33"], "nearest_slab_atoms_ang": ["Cu 0.00 0.00 -2.24", "Cu 0.00 -2.60 -2.23", "Cu 0.00 2.60 -2.23", "Cu 2.60 0.00 -2.23", "Cu -2.60 0.00 -2.23", "Cu -2.54 2.53 -2.25", "Cu -2.53 -2.54 -2.25", "Cu 2.54 -2.53 -2.25", "Cu 2.53 2.54 -2.25"]}, "reacted": {"shape": "three-dimensional", "distances_between_neighbours_ang": [2.19, 2.33, 2.38, 2.43, 2.56, 2.67, 2.87], "each_atom's_nearest_in_the_slab_ang": ["Cu 2.57, Cu 2.70, Cu 2.82, Cu 2.83", "Cu 2.57, Cu 2.65, Cu 2.78, Cu 2.92", "Cu 2.45, Cu 2.55, Cu 2.59, Cu 2.60, Cu 2.63, Cu 2.63", "Cu 2.57, Cu 2.60, Cu 2.65, Cu 2.74", "Cu 2.60, Cu 2.63, Cu 2.73"], "heights_over_the_clean_slab's_highest_atom_but_H_ang": [2.04, 2.08, 0.19, 1.94, 1.88], "slab_bonds_parted": {"Cu–Cu": 6}, "largest_move_of_a_slab_atom_but_H_ang": 2.6, "bader_charge_e": 1.32, "atoms'_Hirshfeld_moments_muB": [0.0, 0.0, 0.0, 0.0, 0.0], "moment_of_the_cell_muB": 0.0, "work_function_eV": 3.8, "distance_to_its_periodic_image_ang": 6.5, "atoms_from_its_middle_ang": ["Mo 1.02 -0.51 0.41", "Mo -0.92 1.61 0.46", "Mo -0.07 -2.09 -1.44", "Mo 1.25 1.91 0.31", "Mo -1.27 -0.92 0.25"], "nearest_slab_atoms_ang": ["Cu 1.30 -3.31 0.19", "Cu 0.01 -4.65 -1.51", "Cu -0.02 0.53 -1.69", "Cu -0.05 3.02 -1.61", "Cu -1.29 -3.29 -3.38", "Cu -2.67 -2.01 -1.64", "Cu 2.52 3.08 -1.63", "Cu 1.26 -3.27 -3.37", "Cu 2.55 -1.96 -1.46", "Cu -2.55 0.54 -1.53", "Cu 2.54 0.54 -1.55", "Cu -1.30 -0.74 -3.38", "Cu 1.25 -0.76 -3.35", "Cu -2.52 3.03 -1.53"]}}, "lone_adatom": {"binding_against_the_free_atom_eV": {"r²SCAN+rVV10": 2.67, "RPBE": 2.18, "PBEsol": 3.16}, "in_r²SCAN+rVV10": {"each_atom's_nearest_in_the_slab_ang": ["Cu 2.60, Cu 2.60, Cu 2.60, Cu 2.60"], "heights_over_the_clean_slab's_highest_atom_but_H_ang": [1.88], "largest_move_of_a_slab_atom_but_H_ang": 0.04, "bader_charge_e": 0.36, "atoms'_Hirshfeld_moments_muB": [4.0], "moment_of_the_cell_muB": 4.5, "work_function_eV": 4.07}}, "free_atom's_unpaired_electrons": {"r²SCAN+rVV10": 6.0, "RPBE": 6.0, "PBEsol": 6.0}, "bulk_metal_cohesive_energy_eV": {"r²SCAN+rVV10": 5.99, "RPBE": 5.65, "PBEsol": 7.12}, "clean_slab_in_r²SCAN+rVV10": {"work_function_eV": 4.6}, "other_runs": "Those of the lone adatom, the clean slab and the other references are in this pair's record of two atoms, and each smaller cluster's in its own.", "notes_on_the_results": {"doubts": ["With 5 Mo a reacted structure lies lower in r²SCAN+rVV10, so the intact ones that the energies use are only metastable.", "The program questioned the state or energy of the flat cluster in r²SCAN+rVV10 (unconfirmed_state)."]}, "run_times": ["search for a cluster's structures on the learned potential PET-MAD-S v1.6.0 (85 atoms): 570 s on 8 vCPUs (Intel Xeon).", "search for a cluster's structures on the learned potential PET-OMat-S v1.0.0 (85 atoms): 512 s on 8 vCPUs (AMD EPYC).", "r²SCAN+rVV10 points of a first look at a cluster (first steps chosen on PET-MAD-S v1.6.0, corrected to them), in the DFT code, 7 runs (85 atoms): 368 to 1,334 s each on 8 vCPUs (AMD EPYC, Intel Xeon).", "r²SCAN+rVV10 points of a first look at a cluster (first steps chosen on PET-OMat-S v1.0.0, corrected to them), in the DFT code, 7 runs (85 atoms): 406 to 1,419 s each on 8 vCPUs (AMD EPYC, Intel Xeon).", "r²SCAN+rVV10 points that relax a cluster (first steps chosen on PET-MAD-S v1.6.0, corrected to them), in the DFT code, 4 runs (85 atoms): 566 to 2,705 s each on 8 vCPUs (AMD EPYC, Intel Xeon).", "r²SCAN+rVV10 points that relax a cluster (first steps chosen on PET-OMat-S v1.0.0, corrected to them), in the DFT code, 3 runs (85 atoms): 208 to 416 s each on 8 vCPUs (AMD EPYC).", "r²SCAN+rVV10 points that relax a cluster, with the search for lower states (first steps chosen on PET-MAD-S v1.6.0, corrected to them), in the DFT code (85 atoms): 1,844 s on 16 vCPUs (AMD EPYC).", "r²SCAN+rVV10 points that relax a cluster, with the search for lower states (first steps chosen on PET-OMat-S v1.0.0, corrected to them), in the DFT code, 3 runs (85 atoms): 1,112 to 2,822 s each on 16 vCPUs (AMD EPYC, Intel Xeon).", "RPBE points that relax a cluster, with the search for lower states (first steps chosen on PET-MAD-S v1.6.0, corrected to them), in the DFT code (85 atoms): 1,450 s on 16 vCPUs (Intel Xeon).", "PBEsol points that relax a cluster, with the search for lower states (first steps chosen on PET-MAD-S v1.6.0, corrected to them), in the DFT code (85 atoms): 1,693 s on 16 vCPUs (AMD EPYC).", "r²SCAN+rVV10 single points of a cluster lifted off its slab, with the search for lower states, in the DFT code, 2 runs (5 atoms): 309 to 416 s each on 8 vCPUs (AMD EPYC, Intel Xeon).", "RPBE points that relax a cluster, with the search for lower states (first steps chosen on PET-OMat-S v1.0.0, corrected to them), in the DFT code (85 atoms): 932 s on 16 vCPUs (Intel Xeon).", "PBEsol points that relax a cluster, with the search for lower states (first steps chosen on PET-OMat-S v1.0.0, corrected to them), in the DFT code (85 atoms): 475 s on 16 vCPUs (Intel Xeon)."]}